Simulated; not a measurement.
{"formula": "FrRbTiSe3", "space_group": "C2/m", "property": "orbital make-up of the electronic states", "method": {"name": "r²SCAN+rVV10, with Löwdin's projections of the states", "program": "our DFT code", "known_error": "In our tests on 61 crystals, our DFT code and VASP agreed within 0.05 eV on a centre and 1 point on a share nine times in ten, but another choice of orbitals often changes a share by 10 to 60% of itself, and typically moves a centre by 0.1 eV, or by 0.3 for an early metal's d and 0.7 for a metal's p."}, "notes": ["Our DFT code projects the states on free atoms' orbitals, made orthogonal by Löwdin's method, and our own script averages over energy, so counts and shares are approximate.", "A shell's centre is the mean energy of the middle 80% of its filled states, over all its element's atoms, and its marks are the means around their 10% and 90% points. Its count includes its share of the bonds, so a formally empty shell has one too.", "Energies are from the valence-band top, and states are counted down to −17 eV. A shell may have gaps between its marks, so its centre is a mean and needn't be a level. Weight in a distant band can pull a mark far out, and the centre too.", "The shares of the highest filled and the lowest empty state are means over any states that are degenerate with them. Those within 0.3 eV can differ, since a flatter band nearby can outweigh that state.", "The rest of the states lies in shells that aren't named, such as most elements' outer s, or in no orbital, as between the atoms. Most metals' empty p shells aren't projected on, so their neighbours' counts and shares take in part of that weight.", "These states are calculated without spin–orbit coupling, which would split Rb 4p and Se 4p.", "The remaining notes are on the crystal's structure and ground state.", "Nearly all the compounds of Fr from which the hull is built are copies of like elements' compounds, so a missing competing phase is likelier than usual.", "The gap in r²SCAN+rVV10 is typically 20 to 30% too narrow, by our tests."], "structure": {"cell": {"a": 14.251, "b": 7.33, "c": 10.362, "beta": 125.73}, "sites": [["Fr", "4i", 0.1965, 0, 0.8231], ["Rb", "4i", 0.4177, 0, 0.6437], ["Ti", "4i", 0.119, 0, 0.1839], ["Se", "4g", 0, 0.2492, 0], ["Se", "4i", 0.1201, 0, 0.4088], ["Se", "4i", 0.3053, 0, 0.248]], "relaxed_in": "r²SCAN+rVV10", "starting_structure": "a guess, made by putting other elements into another crystal's structure, with its cell estimated from like compounds, by learned potentials and a fit to DFT's volumes"}, "values": {"filled_shells": {"Rb 4p": {"electrons_per_atom": 6.0, "centre_eV": -10.11, "lower_mark_eV": -10.3, "upper_mark_eV": -10.0}, "Ti 3d": {"electrons_per_atom": 2.7, "centre_eV": -1.56, "lower_mark_eV": null, "upper_mark_eV": -0.9}, "Se 4p": {"electrons_per_atom": 4.9, "centre_eV": -1.29, "lower_mark_eV": -2.5, "upper_mark_eV": -0.2}}, "shares_within_0.3_eV_of_the_valence_band_top_percent": {"Se 4p": 96, "Ti 3d": 1, "the rest": 3}, "shares_within_0.3_eV_of_the_conduction_band_bottom_percent": {"Ti 3d": 85, "Se 4p": 6, "the rest": 9}, "shares_of_the_highest_filled_state_percent": {"Se 4p": 96, "Ti 3d": 2, "the rest": 2}, "shares_of_the_lowest_empty_state_percent": {"Ti 3d": 85, "Se 4p": 6, "the rest": 9}}, "ground_state": {"method": "r²SCAN+rVV10", "program": "our DFT code", "energy_above_hull_meV_per_atom": 14, "magnetic_order": "none"}, "notes_on_the_results": {"notes": ["Part of Ti 3d lies far down, among the s bands, which pull its lower mark down to −5.0 eV, so that isn't given as a value.", "The highest energy at which Rb 4p holds most of the states is −9.96 eV, and the next band begins 3.20 eV above that."]}, "run_times": {"this_property": ["Our DFT code, r²SCAN+rVV10 single point with density of states (12 atoms, 4×4×4 k-mesh, 9×9×9 k-mesh for the density of states): 2.1 min on 16 vCPUs (Intel Xeon)."]}}